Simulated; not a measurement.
{"series": "Paramagnetic Pt on a site of a group-IV crystal, at the charge -2, with S = 1", "what_changes": "the host or the site, and with them perhaps the atom that holds the spin", "about": "These values are gathered from the members' own records, and the series may have further members that aren't given here. A pair of members is compared in the methods that have both. The methods disagree on it if two put it in opposite orders, each by more than any stated margin, and it's otherwise too close to tell if one is within that margin. Signs are counted likewise. A percentage is null where the mean size is within the margin. Agreement between methods doesn't show that they're right.", "quantities": [{"quantity": "the isotropic hyperfine coupling of ¹⁹⁵Pt, in MHz", "methods_and_checks": ["These are calculated by DFT in VASP, in HSE06, a dielectric-dependent PBE0, r²SCAN and PBEsol, all at HSE06's static structure, with no spin–orbit coupling. Even in the hybrids, a small isotropic part can be off by tens of per cent or more for that reason, as each record's tests on radicals show. Each cell has one k-point. For the same spin density a coupling goes as 1/S. Against measured couplings, HSE06's median error in size was 7% for nuclei other than transition-metal guests' own, which passed our check, and 39% for those, which missed it: d³ and d⁵ ions were too small, and the d⁷ and d⁸ ions of Co, Ni and Cu too large."], "members": [{"member": "Pt_C(-2) in diamond", "note": "another state is close; the PAW file's error in its metal's a is large", "HSE06": -449.0, "DD-PBE0": -390.0, "r²SCAN": -446.0, "PBEsol": -202.0}, {"member": "Pt_Si(-2) in 4H-SiC", "note": "on the hexagonal site of Si; another state is close; the PAW file's error in its metal's a is large", "HSE06": -458.0, "DD-PBE0": -402.0, "r²SCAN": -354.0, "PBEsol": -245.0}], "agreement": {"margin": 1.0, "all methods": {"on_each_member's_sign": {"agree": 2, "disagree": 0}, "on_each_pair's_order": {"agree": 0, "disagree": 1}}, "DD-PBE0 against HSE06": {"on_each_member's_sign": {"agree": 2, "disagree": 0}, "on_each_pair's_order": {"agree": 1, "disagree": 0}, "mean_difference": 57.5, "mean_absolute_difference_as_percent_of_the_mean_size": 12.7, "mean_absolute_difference_in_changes_between_members_as_percent_of_their_mean_size": 33.3}, "r²SCAN against HSE06": {"on_each_member's_sign": {"agree": 2, "disagree": 0}, "on_each_pair's_order": {"agree": 0, "disagree": 1}, "mean_difference": 53.5, "mean_absolute_difference_as_percent_of_the_mean_size": 11.8, "mean_absolute_difference_in_changes_between_members_as_percent_of_their_mean_size": 1122.2}, "PBEsol against HSE06": {"on_each_member's_sign": {"agree": 2, "disagree": 0}, "on_each_pair's_order": {"agree": 1, "disagree": 0}, "mean_difference": 230.0, "mean_absolute_difference_as_percent_of_the_mean_size": 50.7, "mean_absolute_difference_in_changes_between_members_as_percent_of_their_mean_size": 377.8}}}, {"quantity": "the net spin in the space that is nearer to the guest than to any other atom, in electrons", "methods_and_checks": ["These are calculated by DFT in VASP, in HSE06, a dielectric-dependent PBE0, r²SCAN and PBEsol, all at HSE06's static structure, with no spin–orbit coupling. Even in the hybrids, a small isotropic part can be off by tens of per cent or more for that reason, as each record's tests on radicals show. Each cell has one k-point. For the same spin density a coupling goes as 1/S. Against measured couplings, HSE06's median error in size was 7% for nuclei other than transition-metal guests' own, which passed our check, and 39% for those, which missed it: d³ and d⁵ ions were too small, and the d⁷ and d⁸ ions of Co, Ni and Cu too large."], "members": [{"member": "Pt_C(-2) in diamond", "note": "another state is close; the PAW file's error in its metal's a is large", "HSE06": 0.635, "DD-PBE0": 0.614, "r²SCAN": 0.583, "PBEsol": 0.536}, {"member": "Pt_Si(-2) in 4H-SiC", "note": "on the hexagonal site of Si; another state is close; the PAW file's error in its metal's a is large", "HSE06": 0.77, "DD-PBE0": 0.727, "r²SCAN": 0.721, "PBEsol": 0.636}], "agreement": {"margin": 0.02, "all methods": {"on_each_member's_sign": {"agree": 2, "disagree": 0}, "on_each_pair's_order": {"agree": 1, "disagree": 0}}, "DD-PBE0 against HSE06": {"on_each_member's_sign": {"agree": 2, "disagree": 0}, "on_each_pair's_order": {"agree": 1, "disagree": 0}, "mean_difference": -0.032, "mean_absolute_difference_as_percent_of_the_mean_size": 4.6, "mean_absolute_difference_in_changes_between_members_as_percent_of_their_mean_size": 16.3}, "r²SCAN against HSE06": {"on_each_member's_sign": {"agree": 2, "disagree": 0}, "on_each_pair's_order": {"agree": 1, "disagree": 0}, "mean_difference": -0.0505, "mean_absolute_difference_as_percent_of_the_mean_size": 7.2, "mean_absolute_difference_in_changes_between_members_as_percent_of_their_mean_size": 2.2}, "PBEsol against HSE06": {"on_each_member's_sign": {"agree": 2, "disagree": 0}, "on_each_pair's_order": {"agree": 1, "disagree": 0}, "mean_difference": -0.116, "mean_absolute_difference_as_percent_of_the_mean_size": 16.6, "mean_absolute_difference_in_changes_between_members_as_percent_of_their_mean_size": 25.9}}}]}